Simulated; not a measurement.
{"what": "One Cl atom of 5 eV hits Si(100)-(2×1), with one Br on each dimer atom, along the normal, as an ion from a plasma would", "aimed_at": "a point 0.1 Å from the highest Si atom", "series": "Other records change one of the energy, the projectile, the angle, the aim and the surface.", "method": "Born–Oppenheimer dynamics on r²SCAN forces from plane-wave PAW DFT in VASP, at a cutoff of 400 eV, with the PAW files Si_GW, H_GW, Br_GW and Cl_h, the Γ point, Gaussian smearing of 0.08 eV and no dipole correction. Our script moved the atoms by velocity Verlet, with a varying time step. The slab was relaxed in r²SCAN, to forces of 0.04 eV/Å, and starts at rest, with no thermal or zero-point motion. The Cl arrives as a neutral atom with 5 eV far from the surface, and stands for an ion that has been neutralised on its way in. It starts spin-polarised, and the total spin is free to change. The atoms at the slab's back are on weak springs, with friction and a mass of at least 16 daltons, so that they take up the shock as a deep solid would. Atoms over 6.1 Å to the side of the first contact have a weaker friction, which takes up what would have spread sideways, unless the projectile has touched them or they're off their sites. Spin-polarised states are tried as atoms come loose. They're also tried every 70 steps while a bond is broken. If a trial's state is lower, and the atom or group that gains the moment is loose, that gets the difference back as motion, having been pulled back by too high a state. Otherwise the difference is lost. Whatever comes clear of the slab is taken out of the cell, and its energy is corrected for the rest of its way by calculating it and the slab apart. The run ends 60 fs after the last atom had 1 eV or was on its way out, or at a limit of time or steps. It goes on for up to 510 fs after the hardest collision while a halogen, or a projectile heavier than He, is driven in and most of the energy is potential, since it may then rebound. If a bond has changed, an atom other than H is over 2 Å from its place, or the slab has gained or lost an atom, it's then relaxed with its back held, which is a sudden quench.", "surface": "The slab was cut from the bulk crystal, with 7 atomic layers and an H-capped back. The lowest 2 layers and their H are held. For this impact it was repeated sideways, to 2 times the area and thickened by 2.7 Å of its crystal. The cell is Si₁₄₄Br₁₆H₃₂, over 236 Å², and 13.7 Å thick. Here only 64 atoms count as its back, and the rest are free.", "known_errors": "This is one trajectory, and no yield or mean. The first collision changes smoothly with the aim and the energy, but what leaves and what damage stays can change wholly with a shift of a few tenths of an Å, as a real surface's vibrations would bring. The surface is undamaged, where one under a plasma is soon disordered. The electrons stay in their ground state, so an ion's neutralisation energy and any heating of the electrons are left out. The usual cells' sizes and frictions were tested with the learned potential NEP89 and a ZBL repulsion, on 780 impacts of Ar at 25 to 75 eV on 13 surfaces, against cells of about 800 to 1,500 atoms, which for the amorphous ones were wider but no deeper. The projectile's fate was the same in 97%, and the energy that it kept differed by a mean 0.4% of the impact's. Where either cell lost an atom off its top, both lost as many in about 70%. The counts of broken bonds differed by 28% of their mean. This sort of impact hasn't been checked against measurements.", "depths": "Depths count down from the host's top, which is the highest atom of its own elements in the slab at rest, outside any loose molecule, and are negative above that. Bonds are judged by distance.", "first_atoms_near_the_line_of_flight_in_r²SCAN": [{"atom": "Br", "depth_Å": -2.1, "off_the_line_by_Å": 0.77, "bonded_to": "1 Si", "its_shortest_bond_Å": 2.22, "Bader_charge_e": -0.65}, {"atom": "Si", "depth_Å": 0.01, "off_the_line_by_Å": 0.1, "bonded_to": "3 Si and 1 Br", "its_shortest_bond_Å": 2.22, "Bader_charge_e": 0.57}, {"atom": "Si", "depth_Å": 1.21, "off_the_line_by_Å": 1.95, "bonded_to": "4 Si", "its_shortest_bond_Å": 2.35}, {"atom": "Si", "depth_Å": 4.02, "off_the_line_by_Å": 1.17, "bonded_to": "4 Si", "its_shortest_bond_Å": 2.33}], "outcome_in_r²SCAN": "The Cl is reflected, and keeps 1.24 eV (24.7% of its energy). Nothing else leaves within 486 fs. No bond is left broken or new.", "the_trajectory_in_r²SCAN": {"fs": 486, "steps": 173, "the_projectile's_greatest_depth_Å": -3.56, "its_closest_approaches_Å": {"Br": 1.85}, "what_came_clear": [{"what": "Cl", "through": "the top", "clear_after_fs": 213, "kinetic_energy_far_away_eV": 1.24, "degrees_from_the_normal": 86, "turned_by_degrees": 94, "cost_of_the_rest_of_its_way_when_taken_out_eV": 0.33}], "greatest_kinetic_energy_of_one_of_the_slab's_atoms_eV": {"Si": {"in_the_trajectory": 0.24, "from_a_head-on_collision_of_two_free_atoms": 4.93}, "Br": {"in_the_trajectory": 2.82, "from_a_head-on_collision_of_two_free_atoms": 4.26}}, "where_the_energy_is_at_the_end_eV": {"the_motion_of_all_that_left": 1.24, "the_motion_of_all_that_stayed": 1.68, "potential_energy": 1.52, "taken_up_by_friction": 0.56, "lost_in_changes_of_electronic_state": 0.0, "lost_by_the_total's_error": -0.01}, "some_steps": {"columns": ["fs", "the projectile's depth, Å", "its kinetic energy, eV", "its nearest atom, Å", "the slab's kinetic energy, eV", "the potential energy, eV"], "rows": [[1.3, -5.88, 5.29, "Br 3.86", 0.0, -0.29], [13.0, -5.25, 5.35, "Br 3.25", 0.0, -0.35], [24.7, -4.62, 5.35, "Br 2.64", 0.0, -0.32], [36.7, -4.0, 4.05, "Br 2.06", 0.06, 0.91], [45.6, -3.66, 1.42, "Br 1.85", 0.69, 2.95], [57.5, -3.56, 1.37, "Br 2.11", 2.58, 1.08], [78.4, -3.74, 1.69, "Br 2.78", 3.05, 0.3], [98.9, -3.99, 1.72, "Br 2.60", 2.77, 0.55], [119.8, -4.29, 1.64, "Br 2.62", 2.47, 0.9], [140.8, -4.6, 1.59, "Br 2.83", 1.98, 1.41], [182.8, -5.22, 1.58, "Br 3.55", 0.89, 2.51], [203.8, -5.51, 1.57, "Br 3.96", 0.73, 2.66], [245.8, null, null, null, 0.97, 2.68], [455.8, null, null, null, 1.35, 1.91]]}}, "the_hardest_collision": {"about": "The step with the greatest force on the projectile, before anything had left. Its potential energy counts from the slab at rest and the projectile far away, and is a single point in each method on r²SCAN's structures. ", "fs": 45.6, "depth_Å": -3.66, "nearest_atom": "Br", "distance_Å": 1.85, "r²SCAN_force_eV_per_Å": 12.9, "the_projectile's_kinetic_energy_eV": 1.42, "potential_energy_eV": {"r²SCAN": 2.95, "r²SCAN+rVV10": 2.84, "PBEsol": 2.26, "RPBE": 3.08}, "the_methods'_spread": "0.82 eV, which is 16% of the impact's energy", "potential_energy_in_tests_eV": {"r²SCAN with more k-points": 2.98}}, "starting_structure": {"about": "36 atoms at and beneath the first contact, relaxed in r²SCAN. All places are in Cartesian Å, with x and y from the aim, and z from the host's top. The line of flight crosses x = y = 0 at z = -0.01.", "cell": [[10.872, 10.872, 0.0], [-10.872, 10.872, 0.0], [0.0, 0.0, 27.7]], "r²SCAN_gap_on_these_k-points_eV": 1.2, "atoms": ["Br -0.61 0.48 2.10", "Br 2.13 -2.26 2.10", "Br 2.12 3.19 2.10", "Br -3.32 -2.24 2.10", "Br -3.31 3.18 2.10", "Br 4.85 0.46 2.10", "Br -0.59 -4.98 2.10", "Si -0.09 -0.03 -0.01", "Si 1.61 -1.74 0.00", "Si 2.62 2.68 -0.01", "Si -2.81 -2.75 -0.01", "Si 4.33 0.98 0.00", "Si -1.10 -4.46 0.00", "Si -3.82 3.69 0.00", "Si 3.41 -0.82 -1.20", "Si 0.69 -3.54 -1.20", "Si -2.02 4.61 -1.20", "Si -4.74 1.90 -1.20", "Si 0.83 1.76 -1.21", "Si -1.89 -0.96 -1.21", "Si 3.55 4.48 -1.21", "Si -4.61 -3.67 -1.21", "Si -0.60 3.19 -2.45", "Si -3.32 0.47 -2.45", "Si 4.84 -2.25 -2.45", "Si 2.12 -4.96 -2.45", "Si 2.12 0.47 -2.69", "Si -0.59 -2.25 -2.69", "Si -1.96 1.83 -3.84", "Si 0.76 4.55 -3.84", "Si -4.67 -0.89 -3.84", "Si 3.48 1.83 -4.02", "Si -1.95 -3.61 -4.02", "Si 0.76 -0.89 -4.02", "Si -0.62 0.49 -5.29", "Si 2.15 -2.28 -5.29"]}, "run_times": ["r²SCAN relaxation in VASP (192 atoms): 1,240 s on 32 vCPUs (AMD EPYC).", "single points of a free atom or molecule in VASP, in several spin states (r²SCAN) (1 atoms): 28 s on 16 vCPUs (AMD EPYC).", "a leg of a r²SCAN trajectory in VASP, 6 runs (193 atoms): 7,332 to 11,013 s each on 32 vCPUs (AMD EPYC, Intel Xeon).", "single points in VASP (r²SCAN, r²SCAN+rVV10, PBEsol, RPBE), 2 runs (192 to 193 atoms): 563 to 1,879 s each on 32 vCPUs (AMD EPYC).", "single points of a free atom or molecule in VASP, in several spin states (r²SCAN, r²SCAN+rVV10, PBEsol, RPBE) (1 atoms): 68 s on 16 vCPUs (AMD EPYC).", "r²SCAN relaxation in VASP, after an impact (192 atoms): 1,101 s on 32 vCPUs (AMD EPYC).", "r²SCAN single point in VASP, with Bader's charges by critic2 (192 atoms): 284 s on 32 vCPUs (AMD EPYC).", "single point in VASP (r²SCAN), 2 runs (192 to 193 atoms): 621 to 1,507 s each on 32 vCPUs (AMD EPYC, Intel Xeon)."]}